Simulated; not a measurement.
{"material": "Pnma SnSe(100) on R-3m RbDyO₂(10-14)", "family": "junctions of semiconductors and insulators", "design": {"substrate": "RbDyO2", "film": "SnSe", "fit": 1}, "method": "One abrupt interface between two stoichiometric slabs in vacuum, at 0 K, with the film strained to the substrate. Indices are on the axes of each space group's standard setting. Each crystal was relaxed beforehand in r²SCAN+rVV10 in VASP. The learned potential PET-MAD ranked its faces and endings, and with D3 chose the arrangement, and but for magnetic metals and some other magnets set the film's thinning and inner displacements and each slab's far face, which DFT holds as they are. r²SCAN+rVV10 in our DFT code (PAW, 480 eV, dipole correction) relaxed up to 6 Å on each side of the interface, and the same atoms of each slab alone, for up to three pairs of endings. The values are those of the pair with the highest work of separation less the cost of its two cuts, which is the potential's less what the bare slabs gain in DFT. Band edges are those of the unstrained bulk crystals in HSE06, plus any spin–orbit shift from r²SCAN in VASP, lined up by the atoms' potentials in each slab's middle, and followed to the interface along any field there.", "check_against_measurements": {"summary": "The valence offsets were compared with published measurements on 103 pairs, whatever face was measured, and the conduction offsets on 40, many of them derived from measured gaps. They were 0.91 and 0.93 eV off (root mean square). Half of the valence offsets were within 0.38 eV, but 19 missed by over 1 eV, and the worst by 3.9 eV. Sorted afterwards, those with a face that is said to be made neutral by a partly filled plane, or with a warning of a field, did no better than predicting no change, and those with a gap of over 6 eV were about 1.2 eV off. The work and the dipole are unchecked. About a fifth of the library was added after this comparison: most of its magnets, ordered alloys and semimetals, every crystal of over 24 atoms, and those with Pr, Nd or a noble gas.", "properties": {"valence offset": {"bar": "missed, with a mean error in a change of 0.92 eV, against a bar of 0.35 and 1.76 for predicting no change", "least_change_taken_as_resolved": "0.95 eV"}, "conduction offset": {"bar": "missed, with a mean error in a change of 0.70 eV, against a bar of 0.35 and 1.42 for predicting no change", "least_change_taken_as_resolved": "0.95 eV"}}}, "known_limit": "Where our DFT code holds a lanthanide's 4f shell in the core, it uses pslibrary's PAW files with an added f projector. That projector was set by agreement with VASP, so a repeat in VASP isn't wholly independent.", "warnings": ["The 4f electrons of Dy are held in the core, as for a trivalent atom, by pslibrary's PAW files with an added f projector that was set by agreement with VASP.", "Nothing tests how far the two crystals would react in time, or whether this interface could be grown. Other faces, endings or oxygen contents can give very different values."], "substrate": {"formula": "RbDyO2", "space_group": "R-3m", "lattice_lengths_A": [3.466, 3.466, 19.428], "face": "(10-14)", "cells_in_the_ending": 1, "outer_planes_before_relaxing": "RbDyO, O at 0.5 Å, RbDyO at 2.7 Å", "on_the_relaxed_bare_face": "each element's outermost atom lies at a depth of 0.0 Å for Rb, 0.2 Å for O and 0.5 Å for Dy", "hse06_gap_eV": 5.04, "r2scan_rvv10_gap_without_spin_orbit_coupling_eV": 4.04, "spin_orbit_coupling_included": true, "bare_ionisation_energy_eV": 4.73, "bare_electron_affinity_eV": -0.31}, "film": {"formula": "SnSe", "space_group": "Pnma", "lattice_lengths_A": [11.486, 4.112, 4.608], "face": "(100)", "cells_in_the_ending": 1, "outer_planes_before_relaxing": "Sn, Se at 0.3 Å, Se at 2.7 Å", "on_the_relaxed_bare_face": "each element's outermost atom lies at a depth of 0.0 Å for Sn and 0.3 Å for Se", "note": "The lattice lengths are the unstrained crystal's, and the bare levels the strained film's.", "hse06_gap_eV": 0.98, "r2scan_rvv10_gap_without_spin_orbit_coupling_eV": 0.84, "spin_orbit_coupling_included": true, "bare_ionisation_energy_eV": 4.77, "bare_electron_affinity_eV": 3.79}, "fit": "4 cells of SnSe(100) on 3 of RbDyO₂(10-14), with [010] along [3-2-1-1], in 79.2 Å² and 160 atoms; the film is strained by +3.0% and +1.4% in the plane and −1.3% along its normal", "values": {"valence_offset_eV": 1.71, "conduction_offset_eV": -2.34, "work_of_separation_J_per_m2": 0.54, "shortest_distance_across_A": 2.1, "interface_dipole_eV": 1.75, "alignment": "straddling (type I), with the lower conduction edge in SnSe and the higher valence edge in SnSe"}, "standard_errors": {}, "definitions": {"valence_offset_eV": "The film's valence edge less the substrate's.", "conduction_offset_eV": "The film's conduction edge less the substrate's.", "work_of_separation_J_per_m2": "The energy to part the interface into two relaxed slabs, with the film still strained.", "shortest_distance_across_A": "The shortest distance between an atom of the substrate and one of the film.", "interface_dipole_eV": "How far joining raises the film's levels against the substrate's, from where a common vacuum level puts them."}, "search": ["the learned potential PET-MAD, with D3's dispersion, relaxed 32 placings, and has a work of separation of 0.56 J/m² for this one", "RbDyO₂ ends, before relaxing and in one cell of its face, in RbDyO, O at 0.5 Å, RbDyO at 2.7 Å", "SnSe ends, before relaxing and in one cell of its face, in Sn, Se at 0.3 Å, Se at 2.7 Å", "the potential has no spin, and was given Y in place of Dy"], "other_endings": [], "bonding": "shortest distance across 2.10 Å (Sn–O, the film's atom first); contacts within 1.17 times their covalent radii and 0.7 Å of both atoms' shortest: Sn–O 1.3 per nm² at 2.10 Å, Se–Dy 1.3 per nm² at 3.39 Å, Se–Rb 5.1 per nm² at 3.47–3.78 Å, Sn–Rb 6.3 per nm² at 3.51–4.08 Å, Sn–Dy 1.3 per nm² at 3.51 Å", "structure": {"cell_A": [[3.466, 7.613, 0.0], [-6.933, 7.613, 0.0], [0.0, 0.0, 56.0]], "symbols": "O Rb Dy O O Rb Dy O O Rb Dy O O Rb Dy O O Rb Dy O O Rb Dy O O Rb Dy O O Rb Dy O O Rb Dy O O Rb Dy O O Rb Dy O O Rb Dy O O Rb Dy O O Rb Dy O O Rb Dy O O Rb Dy O O Rb Dy O O Rb Dy O O Rb Dy O O Rb Dy O O Rb Dy O O Rb Dy O O Rb Dy O O Rb Dy O Sn Se Se Sn Sn Se Se Sn Sn Se Se Sn Sn Se Se Sn Sn Se Se Sn Sn Se Se Sn Sn Se Se Sn Sn Se Se Sn Sn Se Se Sn Sn Se Se Sn Sn Se Se Sn Sn Se Se Sn Sn Se Se Sn Sn Se Se Sn Sn Se Se Sn Sn Se Se Sn", "substrate_atoms": 96, "positions_from_the_learned_potential_A": [[-3.47, 6.51, 7.46], [-1.72, 11.75, 7.18], [-1.74, 7.9, 7.72], [-0.0, 9.46, 7.83], [-1.73, 8.08, 9.9], [-3.46, 5.7, 10.11], [-0.0, 9.62, 10.11], [-1.73, 11.07, 10.39], [-0.0, 9.64, 12.44], [-5.2, 7.33, 12.69], [-1.73, 11.14, 12.69], [-3.47, 5.03, 12.94], [-1.73, 11.22, 15.0], [-0.0, 8.91, 15.25], [-3.47, 5.11, 15.25], [-5.2, 6.61, 15.5], [-3.47, 5.19, 17.55], [-1.73, 10.49, 17.8], [-5.2, 6.68, 17.8], [-0.0, 8.18, 18.05], [-5.2, 6.76, 20.11], [-3.47, 4.46, 20.36], [-0.0, 8.26, 20.36], [-1.73, 9.76, 20.6], [0.01, 8.33, 22.65], [-5.18, 6.07, 22.93], [-1.72, 9.78, 22.92], [0.0, 11.32, 23.14], [-1.72, 9.9, 25.18], [-3.56, 7.63, 25.99], [-3.38, 11.34, 25.38], [-1.77, 12.83, 25.49], [-3.47, 14.12, 7.46], [1.74, 4.13, 7.18], [-5.2, 7.9, 7.72], [-3.47, 9.46, 7.83], [-5.2, 8.08, 9.9], [-3.46, 13.31, 10.11], [-3.47, 9.62, 10.11], [-5.2, 11.07, 10.39], [-3.47, 9.64, 12.44], [1.73, 7.33, 12.69], [-5.2, 11.14, 12.69], [-3.47, 12.64, 12.94], [-5.2, 11.22, 15.0], [-3.47, 8.91, 15.25], [-3.47, 12.72, 15.25], [1.73, 6.61, 15.5], [-3.47, 12.8, 17.55], [-5.2, 10.49, 17.8], [1.73, 6.68, 17.8], [-3.47, 8.18, 18.05], [1.73, 6.76, 20.11], [-3.47, 12.07, 20.36], [-3.47, 8.26, 20.36], [-5.2, 9.76, 20.6], [-3.47, 8.34, 22.64], [1.72, 6.09, 23.08], [-5.21, 9.8, 22.95], [-3.48, 11.33, 23.19], [-5.21, 9.94, 25.2], [0.0, 0.04, 25.7], [-0.07, 3.79, 25.46], [1.74, 5.2, 26.07], [-0.0, 6.51, 7.46], [-1.72, 4.13, 7.18], [1.73, 7.9, 7.72], [-0.0, 1.85, 7.83], [1.73, 8.08, 9.9], [0.0, 5.7, 10.11], [-0.0, 2.0, 10.11], [-1.73, 3.46, 10.39], [-0.0, 2.03, 12.44], [-1.73, 7.33, 12.69], [-1.73, 3.53, 12.69], [-0.0, 5.03, 12.94], [-1.73, 3.61, 15.0], [-0.0, 1.3, 15.25], [-0.0, 5.11, 15.25], [-1.73, 6.61, 15.5], [-0.0, 5.19, 17.55], [-1.73, 2.88, 17.8], [-1.73, 6.68, 17.8], [-0.0, 0.57, 18.05], [-1.73, 6.76, 20.11], [-0.0, 4.46, 20.36], [-0.0, 0.65, 20.36], [-1.73, 2.15, 20.6], [-0.01, 0.72, 22.66], [-1.73, 6.1, 22.99], [-1.73, 2.2, 22.93], [0.02, 3.73, 23.22], [-1.73, 2.31, 25.19], [-0.05, 7.75, 25.97], [-3.46, 3.89, 25.35], [-1.73, 5.24, 25.55], [-2.48, 13.99, 48.82], [-1.68, 11.34, 48.53], [-2.98, 14.19, 46.15], [-1.17, 11.14, 45.85], [-4.85, 5.91, 43.14], [0.44, 10.44, 42.78], [-4.33, 5.69, 40.43], [-0.09, 10.67, 40.08], [-2.43, 13.99, 37.46], [-1.66, 11.36, 37.11], [-2.96, 14.21, 34.76], [-1.13, 11.13, 34.41], [-4.98, 5.87, 31.8], [0.46, 10.44, 31.33], [-4.34, 5.72, 29.06], [-0.14, 10.67, 28.74], [-4.21, 10.19, 48.82], [-3.42, 7.53, 48.53], [-4.71, 10.39, 46.15], [-2.9, 7.33, 45.85], [-3.12, 9.72, 43.14], [-1.3, 6.64, 42.78], [-2.6, 9.49, 40.43], [-1.82, 6.87, 40.08], [-4.16, 10.18, 37.46], [-3.39, 7.55, 37.11], [-4.69, 10.4, 34.76], [-2.86, 7.32, 34.41], [-3.16, 9.84, 31.74], [-1.25, 6.64, 31.51], [-2.63, 9.48, 28.98], [-1.8, 6.74, 28.93], [-1.61, 4.48, 48.82], [-0.82, 1.82, 48.53], [-2.11, 4.68, 46.15], [-0.3, 1.62, 45.85], [-0.52, 4.01, 43.14], [-5.63, 8.54, 42.78], [0.0, 3.78, 40.43], [-6.16, 8.77, 40.08], [-1.56, 4.47, 37.46], [-0.79, 1.84, 37.11], [-2.09, 4.69, 34.76], [-0.26, 1.61, 34.41], [-0.47, 3.98, 31.66], [-5.69, 8.6, 31.46], [-0.11, 3.79, 28.82], [-6.06, 8.81, 28.86], [0.12, 8.28, 48.82], [0.92, 5.63, 48.53], [-0.38, 8.48, 46.15], [1.43, 5.43, 45.85], [1.21, 7.81, 43.14], [-3.9, 12.35, 42.78], [1.74, 7.59, 40.43], [-4.42, 12.58, 40.08], [0.17, 8.28, 37.46], [0.94, 5.65, 37.11], [-0.36, 8.5, 34.76], [1.47, 5.42, 34.41], [1.3, 7.75, 31.65], [-3.96, 12.4, 31.41], [1.73, 7.68, 28.89], [2.3, 5.05, 28.13]], "relaxed_positions_A": [[-3.47, 6.51, 7.46], [-1.72, 11.75, 7.18], [-1.74, 7.9, 7.72], [-0.0, 9.46, 7.83], [-1.73, 8.08, 9.9], [-3.46, 5.7, 10.11], [-0.0, 9.62, 10.11], [-1.73, 11.07, 10.39], [0.0, 9.64, 12.44], [-5.2, 7.33, 12.69], [-1.73, 11.14, 12.69], [-3.47, 5.03, 12.94], [-1.73, 11.22, 15.0], [0.0, 8.91, 15.25], [-3.47, 5.11, 15.25], [-5.2, 6.61, 15.5], [-3.47, 5.19, 17.55], [-1.73, 10.49, 17.8], [-5.2, 6.68, 17.8], [0.0, 8.18, 18.05], [-5.2, 6.76, 20.11], [-3.47, 4.46, 20.36], [0.0, 8.26, 20.36], [-1.73, 9.76, 20.6], [0.01, 8.34, 22.66], [-5.18, 6.07, 22.89], [-1.72, 9.78, 22.9], [-0.0, 11.33, 23.13], [-1.72, 9.92, 25.17], [-3.55, 7.65, 25.91], [-3.38, 11.35, 25.34], [-1.77, 12.85, 25.47], [-3.47, 14.12, 7.46], [1.74, 4.13, 7.18], [-5.2, 7.9, 7.72], [-3.47, 9.46, 7.83], [-5.2, 8.08, 9.9], [-3.46, 13.31, 10.11], [-3.47, 9.62, 10.11], [-5.2, 11.07, 10.39], [-3.47, 9.64, 12.44], [1.73, 7.33, 12.69], [-5.2, 11.14, 12.69], [-3.47, 12.64, 12.94], [-5.2, 11.22, 15.0], [-3.47, 8.91, 15.25], [-3.47, 12.72, 15.25], [1.73, 6.61, 15.5], [-3.47, 12.8, 17.55], [-5.2, 10.49, 17.8], [1.73, 6.68, 17.8], [-3.47, 8.18, 18.05], [1.73, 6.76, 20.11], [-3.47, 12.07, 20.36], [-3.47, 8.26, 20.36], [-5.2, 9.76, 20.6], [-3.47, 8.35, 22.65], [1.71, 6.09, 23.02], [-5.21, 9.8, 22.93], [-3.48, 11.33, 23.17], [-5.21, 9.95, 25.18], [-0.0, 0.05, 25.62], [-0.08, 3.8, 25.41], [1.74, 5.21, 26.07], [-0.0, 6.51, 7.46], [-1.72, 4.13, 7.18], [1.73, 7.9, 7.72], [-0.0, 1.85, 7.83], [1.73, 8.08, 9.9], [0.0, 5.7, 10.11], [-0.0, 2.0, 10.11], [-1.73, 3.46, 10.39], [0.0, 2.03, 12.44], [-1.73, 7.33, 12.69], [-1.73, 3.53, 12.69], [0.0, 5.03, 12.94], [-1.73, 3.61, 15.0], [0.0, 1.3, 15.25], [0.0, 5.11, 15.25], [-1.73, 6.61, 15.5], [0.0, 5.19, 17.55], [-1.73, 2.88, 17.8], [-1.73, 6.68, 17.8], [0.0, 0.57, 18.05], [-1.73, 6.76, 20.11], [0.0, 4.46, 20.36], [0.0, 0.65, 20.36], [-1.73, 2.15, 20.6], [-0.01, 0.72, 22.67], [-1.74, 6.1, 22.94], [-1.73, 2.21, 22.91], [0.01, 3.75, 23.21], [-1.73, 2.33, 25.17], [-0.04, 7.76, 25.87], [-3.47, 3.9, 25.31], [-1.73, 5.26, 25.52], [-2.49, 14.0, 48.75], [-1.69, 11.34, 48.46], [-2.99, 14.2, 46.07], [-1.17, 11.14, 45.78], [-4.86, 5.91, 43.06], [0.43, 10.44, 42.71], [-4.34, 5.69, 40.35], [-0.1, 10.67, 40.0], [-2.44, 13.99, 37.39], [-1.67, 11.36, 37.04], [-2.96, 14.21, 34.68], [-1.14, 11.13, 34.33], [-4.98, 5.88, 31.77], [0.46, 10.44, 31.31], [-4.34, 5.74, 29.07], [-0.17, 10.69, 28.72], [-4.22, 10.19, 48.75], [-3.42, 7.53, 48.46], [-4.72, 10.39, 46.07], [-2.91, 7.33, 45.78], [-3.13, 9.72, 43.06], [-1.3, 6.64, 42.71], [-2.6, 9.49, 40.35], [-1.83, 6.87, 40.0], [-4.17, 10.18, 37.39], [-3.4, 7.55, 37.04], [-4.7, 10.4, 34.68], [-2.87, 7.33, 34.33], [-3.16, 9.85, 31.71], [-1.23, 6.64, 31.48], [-2.64, 9.48, 28.99], [-1.79, 6.75, 28.89], [-1.62, 4.48, 48.75], [-0.82, 1.82, 48.46], [-2.12, 4.68, 46.07], [-0.31, 1.62, 45.78], [-0.53, 4.01, 43.06], [-5.64, 8.54, 42.71], [-0.01, 3.78, 40.35], [-6.16, 8.77, 40.0], [-1.57, 4.47, 37.39], [-0.8, 1.84, 37.04], [-2.1, 4.69, 34.68], [-0.27, 1.62, 34.33], [-0.45, 3.98, 31.6], [-5.69, 8.61, 31.44], [-0.11, 3.8, 28.8], [-6.06, 8.83, 28.82], [0.11, 8.29, 48.75], [0.91, 5.63, 48.46], [-0.39, 8.49, 46.07], [1.43, 5.43, 45.78], [1.2, 7.82, 43.06], [-3.9, 12.35, 42.71], [1.73, 7.59, 40.35], [-4.43, 12.58, 40.0], [0.16, 8.28, 37.39], [0.93, 5.65, 37.04], [-0.36, 8.5, 34.68], [1.46, 5.42, 34.33], [1.32, 7.76, 31.59], [-3.97, 12.41, 31.41], [1.73, 7.71, 28.85], [2.31, 5.07, 28.08]], "largest_force_eV_per_A": 0.063}, "run_times": ["structure search with the learned potential PET-MAD and D3 (160 atoms): 192 s on 16 vCPUs (Intel Xeon).", "r²SCAN+rVV10 potentials and edges of a bulk crystal in our DFT code, 2 runs (4 to 8 atoms): 6 to 18 s each on 16 vCPUs (AMD EPYC).", "HSE06 band edges of a bulk crystal in our DFT code (4 atoms): 16 s on 16 vCPUs (AMD EPYC).", "HSE06 band edges of a bulk crystal in our DFT code (8 atoms): 15 s on 16 vCPUs (AMD EPYC).", "r²SCAN+rVV10 relaxation of a slab in our DFT code, 3 runs (64 to 160 atoms): 74 to 961 s each on 16 vCPUs (AMD EPYC, Intel Xeon).", "r²SCAN+rVV10 single point of a slab in our DFT code, 3 runs (64 to 160 atoms): 48 to 379 s each on 16 vCPUs (AMD EPYC)."]}